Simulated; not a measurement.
{"property": "how strain changes a point defect's energies", "host": "β-Ga2O3", "formula": "Ga2O3", "defect": "Mg on a site of Ga paired with S on a site of O", "symbol": "Mg_Ga–S_O", "method": "Plane-wave PAW DFT, in a supercell of 170 sites with one k-point away from Γ, Gaussian smearing of 0.01 eV and no symmetry, at 0 K and without vibrations, dispersion or spin–orbit coupling. Each charge starts from its own lowest site, structure and spin, which a search of many sites, rebonded shapes and random moves had found in r²SCAN and HSE06, without strain and with an older build. HSE06 relaxed the atoms to 0.005 eV/Å without strain, and to 0.01 at each strain of the series. DD-r²SCAN and r²SCAN each moved the atoms again, without strain. Each method has its own lattice and elastic constants, and its cutoff's middle is 510 eV in HSE06, 570 eV in DD-r²SCAN and 570 eV in r²SCAN. DD-r²SCAN is a dielectric-dependent global hybrid on r²SCAN, whose 26.5% of exact exchange is the inverse of r²SCAN's optical permittivity. G₀W₀ gives only the slope of the host's gap, on r²SCAN's orbitals and lattice and among 4×2×2 k-points, and warned that its gap or screening isn't converged. Each relaxed cell was searched for lower electronic states. A strained one starts from the unstrained structure and magnetic order, so another form may come lower under strain. Dipoles come from the stress less the perfect supercell's, averaged over the defect's own symmetry. Charged formation energies have Kumagai and Oba's correction, with r²SCAN's static permittivity and its slope in the strain. Their dipoles take the band edge's own slope, in place of the program's estimated offset.", "known_error": "Against measurements, and as a share of their mean size, HSE06 missed the volumes of 12 dopants in Si, Ge, GaAs and diamond by 20% on average, the pressure shifts of 16 levels in Si, Ge, GaAs and InP by 19%, and the traceless dipoles of 6 defects in Si and diamond by 26%, with every clear sign right. Most of those levels' shifts are largely the band's own. No other host was checked, and so no oxide or nitride.", "definitions": "Strain and stress are positive in tension. The conventional cell's a lies along x and its b in the plane of x and y, and tensors are listed as xx, yy, zz, yz, xz and xy. The elastic dipole is minus the formation energy's slope in the strain, with the atoms' chemical potentials fixed. The relaxation volume is that energy's slope in the pressure, where 1 Å³ is 6.24 meV/GPa. It's the crystal's change of volume at a fixed number of sites. An atom's listed neighbours are only its nearest, and may leave out bonds that are over about a tenth longer. A charged defect's values depend on where its electrons go, and have the Fermi level tied to the valence band's top unless they name the conduction band. Where a strain splits either edge, dipoles and slopes take its mean, while the series takes the highest valence state and the lowest conduction one. Under biaxial strain the crystal is a film on the named plane with a free face, and under uniaxial stress a bar along the named direction with free sides, both by linear elasticity. The values hold only for the printed form and its copies under the host's symmetry. Any form on an unlike site or along an unlike bond wasn't strained, though it can lie close in energy and have slopes of the other sign.", "notes": ["At the charge -1: In the search this pair lay above its separated parts at every Fermi level, so it isn't bound, and would last only while they can't move.", "By the search it can also take the charge +5, at which it wasn't strained."], "host_crystal": {"space_group": "C2/m", "a_b_c_Å": {"HSE06": [12.279, 3.042, 5.808], "DD-r²SCAN": [12.163, 3.017, 5.77], "r²SCAN": [12.256, 3.04, 5.809]}, "β_in_HSE06_degrees": 103.8, "volume_per_atom_Å3": {"HSE06": 10.53, "DD-r²SCAN": 10.28, "r²SCAN": 10.51}, "bulk_modulus_GPa": {"HSE06": 181, "DD-r²SCAN": 197, "r²SCAN": 181}, "elastic_constants_in_HSE06_GPa": {"C11": 246, "C12": 127, "C13": 135, "C15": -19, "C22": 357, "C23": 81, "C25": 14, "C33": 358, "C35": 8, "C44": 52, "C46": 18, "C55": 76, "C66": 99}, "band_gap_eV": {"HSE06": 4.19, "DD-r²SCAN": 5.74, "r²SCAN": 3.02}, "gap_under_pressure_meV_per_GPa": {"HSE06": 46.3, "DD-r²SCAN": 44.7, "r²SCAN": 45.0, "G₀W₀": 53.8}, "dipole_to_add_per_unit_charge_for_the_conduction_band_in_HSE06_eV": [8.4, 7.8, 9.0, 0.0, -0.6, 0.0]}, "states": [{"charge": 3, "net_spin_μB": 0, "structure_in_HSE06": {"point_group_within_0.1_Å": "1", "in_words": "One Mg has 5 O at 1.93 to 2.23 Å and 1 S at 2.50 Å, and lies 0.48 Å from a site of Ga, which in the perfect crystal has 6 neighbours at a mean 2.00 Å. One S lies between the sites, with 2 O at 1.58 Å. A site of O, which in the perfect crystal has 3 neighbours at a mean 1.91 Å, is empty, with 2 Ga at 2.24 to 2.38 Å and 1 Mg at 2.31 Å from its middle. The host's other largest moves are O by 0.67 Å, Ga by 0.55 Å, O by 0.51 Å and Ga by 0.40 Å.", "nearest_atoms_Å": ["Mg -0.57 0.72 1.24", "S 0.60 0.14 -0.89", "O 2.12 0.38 -1.25", "O 0.06 1.62 -0.70", "O -2.30 0.64 0.37", "O -0.58 2.35 2.28", "O -0.57 -0.97 2.26", "O 1.51 0.70 1.63", "Ga -0.46 -2.54 1.06", "Ga -0.64 -0.81 -2.67", "Ga 2.98 0.64 0.56"]}, "Bader_charges_and_volumes_in_HSE06": "Mg +1.75 e and 4.6 Å³; S +1.23 e and 14.4 Å³; the perfect host's Ga +2.01 e and 7.7 Å³; the perfect host's O -1.34 e and 12.4 Å³", "elastic_dipole_eV": {"HSE06": [12.4, 18.7, 32.9, 1.3, 4.1, -1.9], "DD-r²SCAN": [13.3, 19.7, 33.6, 1.6, 4.8, -2.0], "r²SCAN": [11.8, 17.7, 31.8, 1.6, 3.8, -1.8]}, "relaxation_volume_Å3": {"HSE06": 17.6, "DD-r²SCAN": 16.8, "r²SCAN": 16.8}, "relaxation_volume_with_the_Fermi_level_at_the_conduction_band_Å3": {"HSE06": 39.9, "DD-r²SCAN": 38.3, "r²SCAN": 38.4}, "slopes_of_the_formation_energy": {"meV_per_%_of_biaxial_strain": {"(0 0 1)": {"HSE06": -116, "DD-r²SCAN": -126, "r²SCAN": -101}}, "meV_per_%_of_strain_under_uniaxial_stress": {"[1 0 0]": {"HSE06": 22, "DD-r²SCAN": 16, "r²SCAN": 24}}}}, {"charge": 1, "net_spin_μB": 0, "structure_in_HSE06": {"point_group_within_0.1_Å": "1", "in_words": "One Mg has 5 O at 1.98 to 2.13 Å and 1 S at 2.70 Å, and lies 0.22 Å from a site of Ga, which in the perfect crystal has 6 neighbours at a mean 2.00 Å. One S has 1 O at 1.67 Å and 1 Ga at 2.25 Å, and lies 0.73 Å from a site of O, which in the perfect crystal has 3 neighbours at a mean 1.91 Å. The host's other largest moves are O by 0.76 Å and Ga by 0.44 Å.", "nearest_atoms_Å": ["Mg -0.48 0.96 0.82", "S 0.47 -0.96 -0.82", "O 1.84 -1.76 -1.34", "O -2.37 0.78 0.24", "O -0.62 2.46 2.12", "O -0.08 2.40 -0.53", "O 1.49 0.84 1.42", "O -0.63 -0.78 2.05", "Ga -0.74 -0.73 -2.70"]}, "Bader_charges_and_volumes_in_HSE06": "Mg +1.75 e and 4.6 Å³; S -0.03 e and 17.7 Å³", "elastic_dipole_eV": {"HSE06": [8.4, 16.7, 19.7, 0.3, 3.8, 4.1], "DD-r²SCAN": [9.3, 18.0, 20.8, 0.0, 4.3, 4.5], "r²SCAN": [8.4, 16.5, 19.2, 0.0, 3.7, 4.2]}, "relaxation_volume_Å3": {"HSE06": 12.4, "DD-r²SCAN": 12.2, "r²SCAN": 12.2}, "relaxation_volume_with_the_Fermi_level_at_the_conduction_band_Å3": {"HSE06": 19.8, "DD-r²SCAN": 19.3, "r²SCAN": 19.4}, "slopes_of_the_formation_energy": {"meV_per_%_of_biaxial_strain": {"(0 0 1)": {"HSE06": -136, "DD-r²SCAN": -148, "r²SCAN": -134}}, "meV_per_%_of_strain_under_uniaxial_stress": {"[1 0 0]": {"HSE06": 15, "DD-r²SCAN": 12, "r²SCAN": 14}}}}, {"charge": -1, "net_spin_μB": 0, "structure_in_HSE06": {"point_group_within_0.1_Å": "1", "in_words": "One S has 2 Ga at 2.16 to 2.26 Å and 1 Mg at 2.39 Å, and lies 0.50 Å from a site of O, which in the perfect crystal has 3 neighbours at a mean 1.91 Å. One Mg has 5 O at 1.98 to 2.18 Å and 1 S at 2.39 Å, and lies 0.21 Å from a site of Ga, which in the perfect crystal has 6 neighbours at a mean 2.00 Å.", "nearest_atoms_Å": ["S -0.44 -0.85 0.72", "Mg 0.43 0.85 -0.72", "O 2.34 0.72 -0.20", "O 0.53 2.36 -2.05", "O 0.00 2.34 0.60", "O -1.58 0.77 -1.38", "Ga 0.57 -0.81 2.63", "O 0.53 -0.88 -2.04", "Ga 0.41 -2.41 -0.67"]}, "Bader_charges_and_volumes_in_HSE06": "S -1.12 e and 21.2 Å³; Mg +1.74 e and 4.5 Å³", "elastic_dipole_eV": {"HSE06": [12.4, 14.9, 21.3, -0.3, -0.9, 0.2], "DD-r²SCAN": [13.6, 16.4, 23.0, -0.3, -1.1, 0.2], "r²SCAN": [13.0, 15.3, 21.3, -0.3, -0.8, 0.1]}, "relaxation_volume_Å3": {"HSE06": 13.8, "DD-r²SCAN": 13.7, "r²SCAN": 14.0}, "relaxation_volume_with_the_Fermi_level_at_the_conduction_band_Å3": {"HSE06": 6.3, "DD-r²SCAN": 6.5, "r²SCAN": 6.8}, "slopes_of_the_formation_energy": {"meV_per_%_of_biaxial_strain": {"(0 0 1)": {"HSE06": -142, "DD-r²SCAN": -153, "r²SCAN": -148}}, "meV_per_%_of_strain_under_uniaxial_stress": {"[1 0 0]": {"HSE06": -10, "DD-r²SCAN": -10, "r²SCAN": -13}}}}], "levels": [{"transition": "(+3/+1)", "above_the_valence_band_eV": {"HSE06": 1.72, "DD-r²SCAN": 2.32, "r²SCAN": 0.77}, "growth_of_its_distance_from_the_valence_band_meV_per_GPa": {"HSE06": -16, "DD-r²SCAN": -15, "r²SCAN": -14}, "growth_of_its_distance_from_the_conduction_band_meV_per_GPa": {"HSE06": 63, "DD-r²SCAN": 59, "r²SCAN": 59}}, {"transition": "(+1/-1)", "above_the_valence_band_eV": {"HSE06": 2.05, "DD-r²SCAN": 2.7, "r²SCAN": 1.13}, "growth_of_its_distance_from_the_valence_band_meV_per_GPa": {"HSE06": 4, "DD-r²SCAN": 5, "r²SCAN": 6}, "growth_of_its_distance_from_the_conduction_band_meV_per_GPa": {"HSE06": 42, "DD-r²SCAN": 40, "r²SCAN": 39}}], "agreement_of_the_methods": "Each of the defect's volumes and slopes has 3 methods. Of the 16 that aren't close to zero, they agree on every sign, and their range is a median 7% of the largest size. They agree on the order of the charges' volumes.", "series_in_HSE06": {"hydrostatic_pressure": {"volume_change_%": [-1.5, 0.0, 1.5], "pressure_GPa": [2.8, 0.0, -2.63], "band_gap_eV": [4.316, 4.19, 4.065], "charge_+3": {"change_in_formation_energy_meV": [298, 0, -304], "the_same_at_the_conduction_band_meV": [675, 0, -679], "mean_distance_from_Mg_to_its_4_nearest_O_Å": [1.978, 1.989, 2.001], "mean_distance_from_S_to_its_2_nearest_O_Å": [1.584, 1.583, 1.582]}, "charge_+1": {"change_in_formation_energy_meV": [210, 0, -211], "the_same_at_the_conduction_band_meV": [336, 0, -336], "mean_distance_from_Mg_to_its_5_nearest_O_Å": [2.023, 2.036, 2.048], "mean_distance_from_S_to_its_1_nearest_O_Å": [1.672, 1.672, 1.672]}, "charge_-1": {"change_in_formation_energy_meV": [236, 0, -231], "mean_distance_from_S_to_its_2_nearest_Ga_Å": [2.203, 2.21, 2.217], "mean_distance_from_Mg_to_its_5_nearest_O_Å": [2.054, 2.067, 2.081]}, "(+3/+1)_above_the_valence_band_eV": [1.68, 1.724, 1.77], "(+1/-1)_above_the_valence_band_eV": [2.068, 2.055, 2.045]}, "biaxial_strain_on_(0 0 1)": {"strain_%": [-2.0, -1.0, 0.0, 1.0, 2.0], "stress_GPa": [-7.17, -3.62, 0.0, 3.62, 7.17], "volume_change_per_unit_strain": 1.39, "band_gap_eV": [4.386, 4.293, 4.19, 4.038, 3.861], "rise_of_the_valence_top_beyond_its_mean_slope_meV": [-2, -1, 0, 41, 98], "charge_+3": {"change_in_formation_energy_meV": [231, 114, 0, 5, 50], "the_same_at_the_conduction_band_meV": [819, 423, 0, -452, -938], "mean_distance_from_Mg_to_its_4_nearest_O_Å": [1.966, 1.977, 1.989, 2.003, 2.019], "mean_distance_from_S_to_its_2_nearest_O_Å": [1.583, 1.583, 1.583, 1.584, 1.584]}, "charge_+1": {"change_in_formation_energy_meV": [272, 135, 0, -96, -179], "the_same_at_the_conduction_band_meV": [468, 238, 0, -248, -508], "mean_distance_from_Mg_to_its_5_nearest_O_Å": [2.011, 2.023, 2.036, 2.049, 2.063], "mean_distance_from_S_to_its_1_nearest_O_Å": [1.672, 1.672, 1.672, 1.672, 1.672]}, "charge_-1": {"change_in_formation_energy_meV": [283, 142, 0, -186, -393], "mean_distance_from_S_to_its_2_nearest_Ga_Å": [2.211, 2.21, 2.21, 2.21, 2.21], "mean_distance_from_Mg_to_its_5_nearest_O_Å": [2.041, 2.054, 2.067, 2.082, 2.098]}, "(+3/+1)_above_the_valence_band_eV": [1.744, 1.734, 1.724, 1.674, 1.609], "(+1/-1)_above_the_valence_band_eV": [2.06, 2.058, 2.055, 2.01, 1.948]}, "uniaxial_stress_along_[1 0 0]": {"strain_%": [-1.0, 0.0, 1.0], "stress_GPa": [-1.6, 0.0, 1.59], "volume_change_per_unit_strain": 0.39, "band_gap_eV": [4.221, 4.19, 4.157], "charge_+3": {"change_in_formation_energy_meV": [-26, 0, 32], "the_same_at_the_conduction_band_meV": [67, 0, -68], "mean_distance_from_Mg_to_its_4_nearest_O_Å": [1.984, 1.989, 1.996], "mean_distance_from_S_to_its_2_nearest_O_Å": [1.582, 1.583, 1.584]}, "charge_+1": {"change_in_formation_energy_meV": [-15, 0, 19], "the_same_at_the_conduction_band_meV": [16, 0, -14], "mean_distance_from_Mg_to_its_5_nearest_O_Å": [2.032, 2.036, 2.04], "mean_distance_from_S_to_its_1_nearest_O_Å": [1.672, 1.672, 1.672]}, "charge_-1": {"change_in_formation_energy_meV": [10, 0, -12], "mean_distance_from_S_to_its_2_nearest_Ga_Å": [2.213, 2.21, 2.207], "mean_distance_from_Mg_to_its_5_nearest_O_Å": [2.063, 2.067, 2.072]}, "(+3/+1)_above_the_valence_band_eV": [1.729, 1.724, 1.717], "(+1/-1)_above_the_valence_band_eV": [2.067, 2.055, 2.039]}}, "run_times": ["HSE06 relaxation and search for lower states of the perfect supercell, in the DFT code (170 atoms): 29 s on one H200.", "HSE06 relaxation and search for lower states, in the DFT code, 3 runs (170 atoms): 32 to 34 s each on one H100.", "HSE06 relaxations and searches for lower states under strain of the perfect supercell, in the DFT code, 2 runs (170 atoms): 53 to 57 s each on one H200.", "HSE06 relaxations and searches for lower states under strain of the perfect supercell, in the DFT code (170 atoms): 91 s on one H100.", "HSE06 relaxations and searches for lower states under strain, in the DFT code, 3 runs (170 atoms): 221 to 247 s each on one H100.", "DD-r²SCAN relaxation and search for lower states of the perfect supercell, in the DFT code (170 atoms): 42 s on one H200.", "DD-r²SCAN relaxation and search for lower states, in the DFT code, 3 runs (170 atoms): 44 to 52 s each on one H100.", "r²SCAN relaxation and search for lower states of the perfect supercell, in the DFT code (170 atoms): 139 s on 8 vCPUs (AMD EPYC).", "r²SCAN relaxation and search for lower states, in the DFT code, 3 runs (170 atoms): 204 to 325 s each on 8 vCPUs (AMD EPYC 9755)."]}